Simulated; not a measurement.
{"material": "Fm-3m Mg₂Sn(111) on C2/c Y₂SiO₅(11-1)", "family": "junctions of semiconductors and insulators", "design": {"substrate": "Y2SiO5", "film": "Mg2Sn", "fit": 1}, "method": "One abrupt interface between two stoichiometric slabs in vacuum, at 0 K, with the film strained to the substrate. Indices are on the axes of each space group's standard setting. Each crystal was relaxed beforehand in r²SCAN+rVV10 in VASP. The learned potential PET-MAD ranked its faces and endings, and with D3 chose the arrangement, and but for magnetic metals and some other magnets set the film's thinning and inner displacements and each slab's far face, which DFT holds as they are. r²SCAN+rVV10 in our DFT code (PAW, 480 eV, dipole correction) relaxed up to 6 Å on each side of the interface, and the same atoms of each slab alone, for up to three pairs of endings. The values are those of the pair with the highest work of separation less the cost of its two cuts, which is the potential's less what the bare slabs gain in DFT. Band edges are those of the unstrained bulk crystals in HSE06, plus any spin–orbit shift from r²SCAN in VASP, lined up by the atoms' potentials in each slab's middle, and followed to the interface along any field there.", "check_against_measurements": {"summary": "The valence offsets were compared with published measurements on 103 pairs, whatever face was measured, and the conduction offsets on 40, many of them derived from measured gaps. They were 0.91 and 0.93 eV off (root mean square). Half of the valence offsets were within 0.38 eV, but 19 missed by over 1 eV, and the worst by 3.9 eV. Sorted afterwards, those with a face that is said to be made neutral by a partly filled plane, or with a warning of a field, did no better than predicting no change, and those with a gap of over 6 eV were about 1.2 eV off. The work and the dipole are unchecked. About a fifth of the library was added after this comparison: most of its magnets, ordered alloys and semimetals, every crystal of over 24 atoms, and those with Pr, Nd or a noble gas.", "properties": {"valence offset": {"bar": "missed, with a mean error in a change of 0.92 eV, against a bar of 0.35 and 1.76 for predicting no change", "least_change_taken_as_resolved": "0.95 eV"}, "conduction offset": {"bar": "missed, with a mean error in a change of 0.70 eV, against a bar of 0.35 and 1.42 for predicting no change", "least_change_taken_as_resolved": "0.95 eV"}}}, "known_limit": "Our DFT code often warns that a k-mesh, which is shifted off Γ, lacks the crystal's symmetry. For 107 bulk crystals with that warning, the HSE06 gaps were within 0.1 eV of VASP's. Its effect on the slabs is untested.", "warnings": ["Only those faces of Y₂SiO₅ that have small cells were tried, so it may have one of lower energy.", "Nothing tests how far the two crystals would react in time, or whether this interface could be grown. Other faces, endings or oxygen contents can give very different values."], "caution": "Some of these results are doubtful; see the notes after them.", "substrate": {"formula": "Y2SiO5", "space_group": "C2/c", "lattice_lengths_A": [14.412, 6.704, 10.377], "face": "(11-1)", "cells_in_the_ending": 1, "outer_planes_before_relaxing": "YO₂, YSiO₃ at 0.9 Å, Y₂O at 1.6 Å, O₂ at 2.1 Å (the cut goes through a plane of YO₃, and leaves it partly filled, with YO₂)", "on_the_relaxed_bare_face": "each element's outermost atom lies at a depth of 0.0 Å for O, 0.3 Å for Y and 1.0 Å for Si", "hse06_gap_eV": 6.56, "r2scan_rvv10_gap_without_spin_orbit_coupling_eV": 5.42, "spin_orbit_coupling_included": true, "bare_ionisation_energy_eV": 6.91, "bare_electron_affinity_eV": 0.35}, "film": {"formula": "Mg2Sn", "space_group": "Fm-3m", "lattice_lengths_A": [6.737, 6.737, 6.737], "face": "(111)", "cells_in_the_ending": 1, "outer_planes_before_relaxing": "Mg, Sn at 1.0 Å, Mg at 1.9 Å", "on_the_relaxed_bare_face": "each element's outermost atom lies at a depth of 0.0 Å for Mg and 0.7 Å for Sn", "note": "The lattice lengths are the unstrained crystal's, and the bare levels the strained film's.", "hse06_gap_eV": 0.04, "r2scan_rvv10_gap_without_spin_orbit_coupling_eV": 0.2, "spin_orbit_coupling_included": true, "bare_ionisation_energy_eV": 3.04, "bare_electron_affinity_eV": 3.0}, "fit": "4 cells of Mg₂Sn(111) on 1 of Y₂SiO₅(11-1), with [1-21] along [1-10], in 75.9 Å² and 200 atoms; the film is strained by +0.2% and −3.8% in the plane and +1.0% along its normal", "values": {"valence_offset_eV": 5.21, "conduction_offset_eV": -1.3, "work_of_separation_J_per_m2": 1.16, "shortest_distance_across_A": 1.97, "interface_dipole_eV": 1.35, "alignment": "straddling (type I), with the lower conduction edge in Mg₂Sn and the higher valence edge in Mg₂Sn"}, "standard_errors": {}, "definitions": {"valence_offset_eV": "The film's valence edge less the substrate's.", "conduction_offset_eV": "The film's conduction edge less the substrate's.", "work_of_separation_J_per_m2": "The energy to part the interface into two relaxed slabs, with the film still strained.", "shortest_distance_across_A": "The shortest distance between an atom of the substrate and one of the film.", "interface_dipole_eV": "How far joining raises the film's levels against the substrate's, from where a common vacuum level puts them."}, "search": ["the learned potential PET-MAD, with D3's dispersion, relaxed 32 placings, and has a work of separation of 1.26 J/m² for this one", "Y₂SiO₅ ends, before relaxing and in one cell of its face, in YO₂, YSiO₃ at 0.9 Å, Y₂O at 1.6 Å, O₂ at 2.1 Å (the cut goes through a plane of YO₃, and leaves it partly filled, with YO₂)", "Mg₂Sn ends, before relaxing and in one cell of its face, in Mg, Sn at 1.0 Å, Mg at 1.9 Å"], "other_endings": [], "bonding": "shortest distance across 1.97 Å (Mg–O, the film's atom first); contacts within 1.17 times their covalent radii and 0.7 Å of both atoms' shortest: Mg–O 6.6 per nm² at 1.97–2.25 Å, Mg–Si 1.3 per nm² at 2.71 Å, Sn–Y 4.0 per nm² at 3.14–3.81 Å, Mg–Y 2.6 per nm² at 3.54–3.58 Å", "structure": {"cell_A": [[7.948, 0.0, 0.0], [-0.104, 9.545, 0.0], [0.0, 0.0, 60.48]], "symbols": "O O Y O O Y O Si O Y Y O O O Si O O Si O O O Y Y O Si O Y O O Y O O O O Y O O Y O Si O Y Y O O O Si O O Si O O O Y Y O Si O Y O O Y O O O O Y O O Y O Si O Y Y O O O Si O O Si O O O Y Y O Si O Y O O Y O O O O Y O O Y O Si O Y Y O O O Si O O Si O O O Y Y O Si O Y O O Y O O Mg Sn Mg Mg Sn Mg Mg Sn Mg Mg Sn Mg Mg Sn Mg Mg Sn Mg Mg Sn Mg Mg Sn Mg Mg Sn Mg Mg Sn Mg Mg Sn Mg Mg Sn Mg Mg Sn Mg Mg Sn Mg Mg Sn Mg Mg Sn Mg Mg Sn Mg Mg Sn Mg Mg Sn Mg Mg Sn Mg Mg Sn Mg Mg Sn Mg Mg Sn Mg Mg Sn Mg", "substrate_atoms": 128, "positions_from_the_learned_potential_A": [[3.55, 8.67, 7.88], [0.92, 3.66, 8.05], [4.08, 6.62, 8.2], [0.16, 1.09, 8.98], [2.62, 1.52, 8.65], [1.41, 8.83, 8.74], [5.45, 4.92, 8.67], [1.23, 2.33, 8.9], [2.19, 6.56, 9.08], [4.39, 0.55, 9.45], [0.46, 5.21, 9.51], [7.53, 7.51, 9.51], [4.87, 7.45, 10.03], [5.33, 2.5, 10.02], [5.3, 4.13, 10.07], [1.17, 2.96, 10.44], [2.55, 8.98, 10.57], [6.35, 7.93, 10.56], [6.09, 9.52, 10.79], [6.7, 4.43, 10.93], [4.0, 4.66, 10.92], [3.17, 6.75, 11.43], [7.22, 1.97, 11.34], [1.36, 5.56, 11.6], [2.29, 0.06, 12.06], [6.56, 7.28, 12.04], [2.39, 3.55, 12.18], [0.72, 0.31, 12.23], [3.17, 1.41, 12.23], [7.48, 5.4, 12.84], [2.82, 8.43, 12.99], [0.4, 3.33, 13.11], [6.28, 1.48, 13.34], [3.73, 5.92, 13.51], [7.01, 8.9, 13.59], [3.51, 3.38, 14.19], [5.94, 4.47, 14.2], [4.28, 1.24, 14.22], [0.18, 7.06, 14.3], [4.36, 4.74, 14.43], [5.17, 8.8, 14.8], [7.34, 2.8, 14.99], [3.34, 7.6, 15.05], [2.6, 0.2, 15.35], [7.85, 0.33, 15.51], [0.32, 4.82, 15.7], [0.21, 6.44, 15.81], [4.05, 5.29, 15.95], [5.45, 1.88, 16.07], [1.34, 0.72, 16.21], [1.23, 2.35, 16.32], [1.64, 6.84, 16.51], [6.89, 6.97, 16.67], [6.05, 9.11, 16.97], [2.15, 4.36, 17.03], [4.22, 7.9, 17.22], [5.13, 2.43, 17.59], [1.37, 0.11, 17.72], [5.22, 5.93, 17.8], [3.56, 2.69, 17.82], [5.99, 3.79, 17.83], [2.38, 7.8, 18.43], [5.77, 1.24, 18.51], [3.21, 5.69, 18.68], [1.16, 3.86, 18.94], [6.56, 8.31, 19.1], [2.0, 1.74, 19.18], [6.33, 5.76, 19.78], [0.82, 6.86, 19.79], [7.1, 3.62, 19.81], [3.01, 9.44, 19.89], [7.19, 7.12, 20.03], [0.16, 1.64, 20.39], [2.22, 5.19, 20.58], [6.28, 0.44, 20.64], [5.43, 2.58, 20.94], [2.73, 2.71, 21.11], [3.15, 7.2, 21.29], [3.04, 8.83, 21.4], [6.87, 7.67, 21.54], [0.33, 4.26, 21.66], [4.17, 3.11, 21.8], [4.06, 4.73, 21.91], [4.47, 9.22, 22.1], [1.77, 9.35, 22.26], [1.03, 1.95, 22.57], [4.98, 6.75, 22.62], [7.15, 0.74, 22.81], [0.01, 4.81, 23.18], [4.19, 2.49, 23.31], [0.1, 8.31, 23.39], [6.39, 5.07, 23.42], [0.87, 6.17, 23.42], [5.31, 0.65, 24.02], [0.65, 3.63, 24.1], [6.04, 8.07, 24.27], [4.02, 6.18, 24.56], [1.53, 1.12, 24.72], [4.86, 4.1, 24.78], [1.11, 8.18, 25.52], [3.63, 9.15, 25.3], [1.98, 6.0, 25.38], [5.7, 2.2, 25.62], [2.1, 9.5, 25.61], [2.98, 4.01, 26.03], [5.05, 7.52, 26.14], [1.15, 2.81, 26.23], [0.31, 4.95, 26.48], [5.6, 4.91, 26.88], [5.88, 9.53, 27.03], [5.88, 1.61, 27.12], [1.99, 0.51, 27.14], [3.16, 6.7, 27.17], [7.06, 5.43, 27.47], [6.83, 7.04, 27.45], [7.38, 2.03, 27.62], [4.72, 2.16, 28.14], [3.76, 4.27, 28.11], [-0.01, 8.96, 27.88], [1.97, 3.0, 28.48], [2.79, 7.13, 28.71], [7.4, 4.87, 28.96], [3.0, 1.0, 29.15], [1.18, 7.28, 28.85], [3.61, 8.44, 29.19], [0.12, 2.8, 29.62], [3.46, 5.92, 29.57], [0.82, 0.6, 29.59], [1.95, 2.64, 52.6], [0.67, 0.25, 51.89], [7.28, 2.63, 50.79], [0.65, 0.25, 48.92], [7.27, 2.63, 47.9], [1.99, 2.63, 46.9], [7.26, 2.64, 44.97], [1.97, 2.63, 43.97], [0.69, 0.24, 42.98], [1.96, 2.64, 41.04], [0.67, 0.25, 40.04], [7.29, 2.63, 39.05], [0.66, 0.25, 37.11], [7.27, 2.63, 36.12], [2.05, 2.62, 35.06], [7.4, 2.72, 33.21], [2.05, 2.62, 32.12], [0.7, 0.11, 31.5], [1.9, 7.41, 52.6], [0.62, 5.02, 51.89], [7.23, 7.41, 50.79], [0.6, 5.03, 48.92], [7.22, 7.4, 47.9], [1.94, 7.4, 46.9], [7.2, 7.41, 44.97], [1.92, 7.4, 43.97], [0.64, 5.02, 42.98], [1.9, 7.41, 41.04], [0.62, 5.02, 40.04], [7.24, 7.4, 39.05], [0.61, 5.02, 37.11], [7.22, 7.4, 36.12], [1.93, 7.39, 35.16], [7.13, 7.39, 33.23], [1.88, 7.35, 32.37], [0.24, 6.19, 30.29], [5.95, 0.26, 52.6], [4.57, 7.41, 51.89], [3.33, 0.25, 50.79], [4.55, 7.41, 48.92], [3.32, 0.25, 47.9], [5.99, 0.24, 46.9], [3.31, 0.25, 44.97], [5.97, 0.25, 43.97], [4.59, 7.4, 42.98], [5.96, 0.25, 41.04], [4.57, 7.4, 40.04], [3.34, 0.24, 39.05], [4.55, 7.41, 37.11], [3.32, 0.25, 36.12], [5.99, 0.27, 35.0], [3.32, 0.16, 33.19], [5.94, 0.18, 31.97], [4.35, 7.29, 30.89], [5.9, 5.03, 52.6], [4.62, 2.64, 51.89], [3.28, 5.02, 50.79], [4.6, 2.64, 48.92], [3.27, 5.02, 47.9], [5.94, 5.02, 46.9], [3.26, 5.02, 44.97], [5.92, 5.02, 43.97], [4.64, 2.63, 42.98], [5.9, 5.02, 41.04], [4.62, 2.63, 40.04], [3.29, 5.02, 39.05], [4.61, 2.64, 37.11], [3.27, 5.02, 36.12], [5.93, 5.01, 35.02], [3.22, 5.05, 33.13], [6.02, 5.06, 32.07], [4.74, 2.67, 31.82]], "relaxed_positions_A": [[3.55, 8.67, 7.88], [0.92, 3.66, 8.05], [4.08, 6.62, 8.2], [0.16, 1.09, 8.98], [2.62, 1.52, 8.65], [1.41, 8.83, 8.74], [5.45, 4.92, 8.67], [1.23, 2.33, 8.9], [2.19, 6.56, 9.08], [4.39, 0.55, 9.45], [0.46, 5.21, 9.51], [7.53, 7.51, 9.51], [4.87, 7.45, 10.03], [5.33, 2.5, 10.02], [5.3, 4.13, 10.07], [1.17, 2.96, 10.44], [2.55, 8.98, 10.57], [6.35, 7.93, 10.56], [6.09, 9.52, 10.79], [6.7, 4.43, 10.93], [4.0, 4.66, 10.92], [3.17, 6.75, 11.43], [7.22, 1.97, 11.34], [1.36, 5.56, 11.6], [2.29, 0.06, 12.06], [6.56, 7.28, 12.04], [2.39, 3.55, 12.18], [0.72, 0.31, 12.23], [3.17, 1.41, 12.23], [7.48, 5.4, 12.84], [2.82, 8.43, 12.99], [0.4, 3.33, 13.11], [6.28, 1.48, 13.34], [3.73, 5.92, 13.51], [7.01, 8.9, 13.59], [3.51, 3.38, 14.19], [5.94, 4.47, 14.2], [4.28, 1.24, 14.22], [0.18, 7.06, 14.3], [4.36, 4.74, 14.43], [5.17, 8.8, 14.8], [7.34, 2.8, 14.99], [3.34, 7.6, 15.05], [2.6, 0.2, 15.35], [7.85, 0.33, 15.51], [0.32, 4.82, 15.7], [0.21, 6.44, 15.81], [4.05, 5.29, 15.95], [5.45, 1.88, 16.07], [1.34, 0.72, 16.21], [1.23, 2.35, 16.32], [1.64, 6.84, 16.51], [6.89, 6.97, 16.67], [6.05, 9.11, 16.97], [2.15, 4.36, 17.03], [4.22, 7.9, 17.22], [5.13, 2.43, 17.59], [1.37, 0.11, 17.72], [5.22, 5.93, 17.8], [3.56, 2.69, 17.82], [5.99, 3.79, 17.83], [2.38, 7.8, 18.43], [5.77, 1.24, 18.51], [3.21, 5.69, 18.68], [1.16, 3.86, 18.94], [6.56, 8.31, 19.1], [2.0, 1.74, 19.18], [6.33, 5.76, 19.78], [0.82, 6.86, 19.79], [7.1, 3.62, 19.81], [3.01, 9.44, 19.89], [7.19, 7.12, 20.03], [0.16, 1.64, 20.39], [2.22, 5.19, 20.58], [6.28, 0.44, 20.64], [5.43, 2.58, 20.94], [2.73, 2.71, 21.11], [3.15, 7.2, 21.29], [3.04, 8.83, 21.4], [6.87, 7.67, 21.54], [0.33, 4.26, 21.66], [4.17, 3.11, 21.8], [4.06, 4.73, 21.91], [4.47, 9.22, 22.1], [1.77, 9.35, 22.26], [1.03, 1.95, 22.57], [4.98, 6.75, 22.62], [7.15, 0.74, 22.81], [0.01, 4.81, 23.18], [4.19, 2.49, 23.31], [0.1, 8.31, 23.39], [6.39, 5.07, 23.42], [0.87, 6.17, 23.42], [5.31, 0.65, 24.02], [0.65, 3.63, 24.1], [6.04, 8.07, 24.27], [4.02, 6.19, 24.53], [1.51, 1.13, 24.69], [4.86, 4.11, 24.82], [1.12, 8.17, 25.46], [3.62, 9.17, 25.26], [1.97, 5.99, 25.39], [5.76, 2.21, 25.58], [2.08, 9.5, 25.59], [2.98, 4.01, 26.02], [5.03, 7.54, 26.17], [1.14, 2.81, 26.27], [0.3, 4.96, 26.45], [5.6, 4.92, 26.87], [5.9, 9.54, 26.95], [5.88, 1.61, 27.09], [1.97, 0.51, 27.11], [3.14, 6.69, 27.14], [7.07, 5.44, 27.46], [6.82, 7.05, 27.44], [7.37, 2.02, 27.64], [4.69, 2.15, 28.07], [3.74, 4.26, 28.13], [-0.02, 8.98, 27.91], [1.96, 3.01, 28.44], [2.78, 7.14, 28.68], [7.45, 4.87, 28.94], [3.0, 1.0, 29.17], [1.17, 7.29, 28.83], [3.63, 8.46, 29.1], [0.09, 2.8, 29.68], [3.43, 5.93, 29.54], [0.85, 0.6, 29.59], [1.98, 2.65, 52.58], [0.7, 0.26, 51.87], [7.31, 2.64, 50.77], [0.68, 0.26, 48.9], [7.3, 2.64, 47.88], [2.02, 2.64, 46.88], [7.28, 2.65, 44.95], [2.0, 2.64, 43.95], [0.72, 0.25, 42.95], [1.99, 2.65, 41.02], [0.7, 0.26, 40.02], [7.32, 2.64, 39.03], [0.69, 0.26, 37.09], [7.3, 2.64, 36.1], [2.07, 2.63, 35.09], [7.4, 2.7, 33.19], [2.07, 2.67, 32.11], [0.76, 0.14, 31.5], [1.93, 7.42, 52.58], [0.65, 5.03, 51.87], [7.25, 7.42, 50.77], [0.63, 5.04, 48.9], [7.25, 7.42, 47.88], [1.97, 7.41, 46.88], [7.23, 7.42, 44.95], [1.95, 7.42, 43.95], [0.67, 5.03, 42.95], [1.93, 7.42, 41.02], [0.65, 5.03, 40.02], [7.27, 7.41, 39.03], [0.64, 5.03, 37.09], [7.25, 7.42, 36.1], [1.96, 7.4, 35.15], [7.18, 7.41, 33.2], [1.92, 7.38, 32.34], [0.28, 6.18, 30.3], [5.98, 0.27, 52.58], [4.6, 7.42, 51.87], [3.36, 0.26, 50.77], [4.57, 7.42, 48.9], [3.35, 0.26, 47.88], [6.02, 0.25, 46.88], [3.34, 0.26, 44.95], [6.0, 0.26, 43.95], [4.62, 7.41, 42.95], [5.99, 0.26, 41.02], [4.6, 7.42, 40.02], [3.37, 0.25, 39.03], [4.58, 7.42, 37.09], [3.35, 0.26, 36.1], [6.02, 0.27, 35.03], [3.35, 0.2, 33.18], [5.96, 0.21, 31.9], [4.37, 7.28, 30.87], [5.93, 5.04, 52.58], [4.65, 2.65, 51.87], [3.31, 5.03, 50.77], [4.63, 2.65, 48.9], [3.3, 5.03, 47.88], [5.97, 5.03, 46.88], [3.28, 5.03, 44.95], [5.95, 5.03, 43.95], [4.67, 2.64, 42.95], [5.93, 5.03, 41.02], [4.65, 2.64, 40.02], [3.32, 5.03, 39.03], [4.63, 2.65, 37.09], [3.3, 5.03, 36.1], [5.97, 5.02, 35.04], [3.27, 5.08, 33.14], [6.07, 5.06, 32.02], [4.76, 2.69, 31.74]], "largest_force_eV_per_A": 0.057}, "notes_on_the_results": {"warnings": ["Y₂SiO₅'s bare levels, and so the dipole, are those of its partly filled plane, and may be far from a real surface's. So may the line-up, where the crystals hardly bond.", "r²SCAN all but closes Mg₂Sn's gap, so its edges are less sure.", "The joined cell has rearranged, moving an atom of Mg in Mg₂Sn by 1.5 Å, and another search could end elsewhere."]}, "run_times": ["structure search with the learned potential PET-MAD and D3 (200 atoms): 425 s on 16 vCPUs (AMD EPYC).", "r²SCAN+rVV10 potentials and edges of a bulk crystal in our DFT code, 2 runs (3 to 32 atoms): 4 to 22 s each on 16 vCPUs (AMD EPYC, Intel Xeon).", "HSE06 band edges of a bulk crystal in our DFT code (32 atoms): 7 s on 60 vCPUs (AMD EPYC).", "HSE06 band edges of a bulk crystal in our DFT code (3 atoms): 6 s on 16 vCPUs (AMD EPYC).", "r²SCAN+rVV10 relaxation of a slab in our DFT code, 3 runs (72 to 200 atoms): 48 to 1,050 s each on 16 vCPUs (Intel Xeon).", "r²SCAN+rVV10 single point of a slab in our DFT code, 3 runs (72 to 200 atoms): 80 to 383 s each on 16 vCPUs (AMD EPYC, Intel Xeon)."]}